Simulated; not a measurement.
{"property": "local vibrational modes of a defect", "host": "monoclinic HfO₂", "formula": "HfO2", "defect": "C on a site of O paired with an interstitial Cu", "symbol": "C_O–Cu_i", "charge": "-1", "space_group_of_the_host": "P2_1/c", "series": ["Local modes of C on a site of O paired with another defect, in monoclinic HfO₂", "Local modes of C_O–Cu_i in monoclinic HfO₂, by charge", "Local modes of C_O–Cu_i(-1) across hosts"], "method": "Every value is calculated by DFT, and not measured, in the plane-wave PAW program VASP 6.6.1, and is in the meta-GGA r²SCAN unless it's under another method's name. The cell has 96 sites, on the lattice of r²SCAN in our DFT code, with one mean-value k-point, a cutoff of 500 eV and the PAW files C_GW_new, Cu_GW, Hf_sv_GW and O_GW_new. Its charge has a uniform background, and its forces no correction for that. Each run began with a rough one in PBEsol, from neutral atoms, whose mismatch in charge can set off a BRMIX warning there. The form and spin that it starts from were the lowest at this charge in HSE06, in a search of many sites, shapes and spins in our DFT code, on an earlier build, in which this charge is stable for some Fermi levels. That leaves out states whose carrier spreads into the host's bands. Such a search misses a lower form in about 4% of cases. r²SCAN relaxed that start, and moved the light atom (C#1) by ±0.02 Å along three axes. The other force constants began as the perfect supercell's in r²SCAN, with guessed springs for new bonds. Those that a local mode needs were then calculated, by further moves along it, until at least 95% of it lay along calculated moves. That analysis is by our own code. To compare methods, the screened hybrid HSE06 and the GGAs PBEsol and RPBE were each set to relax the defect in that cell, and to move it there along the highest of those modes, up to three (only the highest of a degenerate set), allowing for a small change in their shape. All keep that one lattice. Each method's own would change its values. There is no dispersion term, spin–orbit coupling, temperature or zero-point expansion of the lattice.", "lab_check": "For modes of heavier atoms, r²SCAN passed a check against 45 measured lines in semiconductors, with none in an oxide. It found no mode for one. Its harmonic values of the rest were 2.0% off on average and 9% at worst, and its changes between defects in one host were 8% off, with the right sign in 269 of the 270 that were over 3%. HSE06 was about 2% off, and PBEsol and RPBE 3 to 4% too low. Over both H and heavier atoms, 45 isotope shifts were 4.6% off. Most of the measured lines were read in abstracts, reviews and tables, and no mode in a gap of the host's bands was among them.", "known_error": "In 95 defects in oxides, nitrides and other crystals with wide gaps, a cell of about twice this size changed local modes by 0.5% on average and 2.6% at most, but for one that relaxed otherwise. A 2×2×2 k-mesh changed those of about 120 defects by 0.2% on average and 3% at most. Harder PAW files at 950 eV changed 115 defects' modes by 0.5% on average and 7% at most. Moving every atom changed three defects' by at most 0.2%. A mode near a band's edge can count as local in one cell and not in another, and one can be missed if it's weakly localised, above all in a gap, or if it lies mostly on a displaced neighbour. Under 1,000 cm⁻¹ HSE06's values, which come from its forces, are now and then rough. ", "definitions": "A local mode here lies outside the perfect crystal's phonon bands (over 1% above their top, or in a gap and 2.5% clear of them), and has at least 30% of its kinetic energy on the light atoms and their neighbours. The defect's other atoms may have modes of their own, which are given apart, and only where they were calculated and lie over 2% above the bands. The point group is that of the atoms within about 3 Å of the defect, to 0.05 Å. Modes that it makes degenerate are given as one, at their mean, since the cell's shape and its k-points can split them, and can lower the point group too. Wavenumbers are harmonic unless they're called anharmonic, and are for each element's commonest isotope. Whether a mode shows in infrared absorption or Raman scattering isn't calculated. A light atom's force constants and own wavenumbers are with every other atom held, along its three principal axes, and aren't lines of a spectrum. Its quartiles are those of the wavenumbers among which its kinetic energy along that axis is shared once all atoms move. Inside the host's bands these are rough, since they rest mostly on the perfect crystal's force constants, and are no sharp lines. A small v is a vacancy.", "structure_in_r²SCAN": {"shape": "One Cu lies between the sites, with 3 O at 1.89 to 2.42 Å, 1 C at 1.91 Å and 5 Hf at 2.58 to 2.81 Å. One C lies on a 4-fold site of O, with 1 Cu at 1.91 Å, 4 Hf at 2.12 to 2.22 Å and 3 O at 2.66 to 2.73 Å. Those two atoms are 1.91 Å apart.", "point_group": "C1", "atoms_Å": {"C#1": "0.000 0.000 0.000", "Cu#2": "1.496 0.884 -0.794", "Hf#3": "-1.564 -1.077 0.952", "Hf#4": "0.494 1.459 1.510", "Hf#5": "-1.172 1.007 -1.575", "Hf#6": "0.934 -1.643 -1.164"}, "largest_force_left_eV/Å": 0.005}, "electrons_in_r²SCAN": {"net_spin_μB": 0, "least_gap_within_one_spin_at_the_k_point_eV": 2.92, "energies_of_other_net_spins_above_it_unrelaxed_eV": {"2 μB": 2.92}}, "top_of_the_host's_phonon_bands_in_r²SCAN": "820 cm⁻¹, from the force constants of a perfect cell of 144 sites. Those lack the long-range field of the longest longitudinal optical waves, which may lie higher, or in a gap. Without that field a gap among the optical bands can also close, and a mode in it then isn't listed.", "local_modes": [{"r²SCAN_wavenumber_cm⁻¹": 866, "degeneracy": 1, "lies": "6% above the host's phonon bands, but so near them that the longest longitudinal optical waves, which the cell lacks, may reach it", "shares_of_its_kinetic_energy": {"C#1": 0.85, "Cu#2": 0.02}, "moves_for_a_longest_of_1": {"C#1": "-0.74 -0.53 0.42", "Cu#2": "0.05 0.04 -0.03"}, "changes_of_bonds_with_those_moves": {"C#1–Cu#2": 1.07, "C#1–Hf#3": -1.02, "C#1–Hf#4": 0.24, "C#1–Hf#5": 0.15, "C#1–Hf#6": 0.14}, "isotopes_in_r²SCAN": [{"change": "¹³C in place of ¹²C at C#1", "wavenumber_cm⁻¹": 838, "shift_cm⁻¹": -28.4}], "by_method_cm⁻¹": {"r²SCAN": 866, "HSE06": 865, "PBEsol": 850, "RPBE": 854}, "methods'_range_as_%_of_their_mean": 1.9}], "light_atoms_in_r²SCAN": [{"atom": "C#1", "neighbours_Å": {"Cu#2": 1.91, "Hf#3": 2.124, "Hf#4": 2.157, "Hf#5": 2.207, "Hf#6": 2.22}, "principal_axes": [{"axis": "0.74 0.53 -0.42", "force_constant_eV/Å²": 30.2, "own_wavenumber_cm⁻¹": 827, "quartiles_cm⁻¹": [870, 870, 870]}, {"axis": "-0.04 0.65 0.76", "force_constant_eV/Å²": 23.3, "own_wavenumber_cm⁻¹": 727, "quartiles_cm⁻¹": [670, 780, 790]}, {"axis": "0.68 -0.54 0.50", "force_constant_eV/Å²": 15.5, "own_wavenumber_cm⁻¹": 593, "quartiles_cm⁻¹": [520, 600, 630]}]}], "bonds_by_method_Å": {"C#1–Cu#2": {"r²SCAN": 1.91, "HSE06": 1.927, "PBEsol": 1.908, "RPBE": 1.921}}, "host_crystal": {"primitive_cell_Å": ["5.1136 0.0000 -0.0068", "0.0000 5.1816 0.0000", "-0.8647 0.0000 5.2237"], "supercell_matrices": {"96 sites": [[0, 0, -2], [2, 0, 1], [-1, -2, 0]]}}, "run_times": ["r²SCAN relaxation, force constants and local modes, in VASP, in the small cell (97 atoms): 3,687 s on 16 vCPUs (AMD EPYC).", "HSE06 relaxation and displacements, in VASP, in the small cell (97 atoms): 3,698 s on 32 vCPUs (Intel Xeon).", "PBEsol relaxation and displacements, in VASP, in the small cell (97 atoms): 697 s on 16 vCPUs (AMD EPYC).", "RPBE relaxation and displacements, in VASP, in the small cell (97 atoms): 1,650 s on 16 vCPUs (AMD EPYC).", "r²SCAN single point at another spin, in VASP, in the small cell (97 atoms): 284 s on 32 vCPUs (AMD EPYC)."]}